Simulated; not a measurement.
{"material": "F-43m ZnSe(100) on P2₁/m HfSe₃(001)", "family": "junctions of semiconductors and insulators", "design": {"substrate": "HfSe3", "film": "ZnSe", "fit": 1}, "method": "One abrupt interface between two stoichiometric slabs in vacuum, at 0 K, with the film strained to the substrate. Indices are on the axes of each space group's standard setting. Each crystal was relaxed beforehand in r²SCAN+rVV10 in VASP. The learned potential PET-MAD ranked its faces and endings, and with D3 chose the arrangement, and but for magnetic metals and some other magnets set the film's thinning and inner displacements and each slab's far face, which DFT holds as they are. r²SCAN+rVV10 in our DFT code (PAW, 480 eV, dipole correction) relaxed up to 6 Å on each side of the interface, and the same atoms of each slab alone, for up to three pairs of endings. The values are those of the pair with the highest work of separation less the cost of its two cuts, which is the potential's less what the bare slabs gain in DFT. Band edges are those of the unstrained bulk crystals in HSE06, plus any spin–orbit shift from r²SCAN in VASP, lined up by the atoms' potentials in each slab's middle, and followed to the interface along any field there.", "check_against_measurements": {"summary": "The valence offsets were compared with published measurements on 103 pairs, whatever face was measured, and the conduction offsets on 40, many of them derived from measured gaps. They were 0.91 and 0.93 eV off (root mean square). Half of the valence offsets were within 0.38 eV, but 19 missed by over 1 eV, and the worst by 3.9 eV. Sorted afterwards, those with a face that is said to be made neutral by a partly filled plane, or with a warning of a field, did no better than predicting no change, and those with a gap of over 6 eV were about 1.2 eV off. The work and the dipole are unchecked. About a fifth of the library was added after this comparison: most of its magnets, ordered alloys and semimetals, every crystal of over 24 atoms, and those with Pr, Nd or a noble gas.", "properties": {"valence offset": {"bar": "missed, with a mean error in a change of 0.92 eV, against a bar of 0.35 and 1.76 for predicting no change", "least_change_taken_as_resolved": "0.95 eV"}, "conduction offset": {"bar": "missed, with a mean error in a change of 0.70 eV, against a bar of 0.35 and 1.42 for predicting no change", "least_change_taken_as_resolved": "0.95 eV"}}}, "known_limit": "Our DFT code often warns that a k-mesh, which is shifted off Γ, lacks the crystal's symmetry. For 107 bulk crystals with that warning, the HSE06 gaps were within 0.1 eV of VASP's. Its effect on the slabs is untested.", "warnings": ["Nothing tests how far the two crystals would react in time, or whether this interface could be grown. Other faces, endings or oxygen contents can give very different values."], "caution": "Some of these results are doubtful; see the notes after them.", "substrate": {"formula": "HfSe3", "space_group": "P2_1/m", "lattice_lengths_A": [5.377, 3.723, 9.495], "face": "(001)", "cells_in_the_ending": 1, "outer_planes_before_relaxing": "Se₂, Hf at 1.6 Å, Se at 2.6 Å", "on_the_relaxed_bare_face": "each element's outermost atom lies at a depth of 0.0 Å for Se and 1.6 Å for Hf", "hse06_gap_eV": 0.83, "r2scan_rvv10_gap_without_spin_orbit_coupling_eV": 0.45, "spin_orbit_coupling_included": true, "bare_ionisation_energy_eV": 5.65, "bare_electron_affinity_eV": 4.82}, "film": {"formula": "ZnSe", "space_group": "F-43m", "lattice_lengths_A": [5.645, 5.645, 5.645], "face": "(100)", "cells_in_the_ending": 2, "outer_planes_before_relaxing": "Zn, Se₂ at 1.4 Å, Zn₂ at 2.8 Å", "on_the_relaxed_bare_face": "each element's outermost atom lies at a depth of 0.0 Å for Zn and 0.2 Å for Se", "note": "The lattice lengths are the unstrained crystal's, and the bare levels the strained film's.", "hse06_gap_eV": 2.34, "r2scan_rvv10_gap_without_spin_orbit_coupling_eV": 1.87, "spin_orbit_coupling_included": true, "bare_ionisation_energy_eV": 5.76, "bare_electron_affinity_eV": 3.42}, "fit": "4 cells of ZnSe(100) on 3 of HfSe₃(001), with [010] along [100], in 60.1 Å² and 128 atoms; the film is strained by −1.1% and −4.8% in the plane and +3.4% along its normal", "values": {"valence_offset_eV": 0.48, "conduction_offset_eV": 2.0, "work_of_separation_J_per_m2": 0.3, "shortest_distance_across_A": 2.96, "interface_dipole_eV": 0.6, "alignment": "staggered (type II), with the lower conduction edge in HfSe₃ and the higher valence edge in ZnSe"}, "standard_errors": {"valence_offset_eV": 0.2, "conduction_offset_eV": 0.2, "interface_dipole_eV": 0.2}, "definitions": {"valence_offset_eV": "The film's valence edge less the substrate's.", "conduction_offset_eV": "The film's conduction edge less the substrate's.", "work_of_separation_J_per_m2": "The energy to part the interface into two relaxed slabs, with the film still strained.", "shortest_distance_across_A": "The shortest distance between an atom of the substrate and one of the film.", "interface_dipole_eV": "How far joining raises the film's levels against the substrate's, from where a common vacuum level puts them.", "standard_errors": "Rough allowances for tied endings, a field in a slab, charge in r²SCAN's bands or a semimetal's gap on the k-mesh. They aren't statistical, and leave out the method's own error."}, "search": ["the learned potential PET-MAD, with D3's dispersion, relaxed 32 placings of 2 pairs of endings, and has a work of separation of 0.38 J/m² for this one", "HfSe₃ ends, before relaxing and in one cell of its face, in Se₂, Hf at 1.6 Å, Se at 2.6 Å", "ZnSe(100) is made neutral by a partly filled outer plane, and ends, before relaxing and in 2 cells of its face, in Zn, Se₂ at 1.4 Å, Zn₂ at 2.8 Å"], "other_endings": ["in the same DFT with ZnSe ending in Se, Zn₂ at 1.4 Å, Se₂ at 2.8 Å, which ranks 0.41 J/m² behind: valence offset −1.52 eV, conduction offset +0.00 eV, dipole +0.06 eV and work of separation 0.16 J/m², with a bare ionisation energy of 7.22 eV for ZnSe and Se–Se nearest across (its joined cell's furthest atom, of Zn, moved 0.49 Å)"], "bonding": "shortest distance across 2.96 Å (Zn–Se, the film's atom first); contacts within 1.17 times their covalent radii and 0.7 Å of both atoms' shortest: none", "structure": {"cell_A": [[0.0, 5.377, 0.0], [-11.169, 0.0, 0.0], [0.0, 0.0, 60.48]], "symbols": "Se Se Hf Se Se Hf Se Se Se Se Hf Se Se Hf Se Se Se Se Hf Se Se Hf Se Se Se Se Hf Se Se Hf Se Se Se Se Hf Se Se Hf Se Se Se Se Hf Se Se Hf Se Se Se Se Hf Se Se Hf Se Se Se Se Hf Se Se Hf Se Se Se Se Hf Se Se Hf Se Se Zn Se Se Zn Zn Se Se Zn Zn Se Se Zn Zn Se Se Zn Zn Se Se Zn Zn Se Se Zn Zn Se Se Zn Zn Se Se Zn Zn Se Se Zn Zn Se Se Zn Zn Se Se Zn Zn Se Se Zn Zn Se Se Zn Zn Se Se Zn", "substrate_atoms": 72, "positions_from_the_learned_potential_A": [[-6.51, 5.16, 7.19], [-6.52, 2.14, 7.21], [-4.66, 0.96, 8.81], [-4.65, 3.65, 9.8], [-6.52, 0.96, 10.78], [-6.52, 3.65, 11.77], [-4.65, 2.45, 13.37], [-4.65, 4.82, 13.4], [-6.52, 1.01, 16.61], [-6.52, 3.38, 16.64], [-4.65, 2.18, 18.24], [-4.65, 4.88, 19.22], [-6.52, 2.18, 20.21], [-6.52, 4.88, 21.18], [-4.65, 3.68, 22.78], [-4.65, 0.67, 22.81], [-6.52, 2.24, 26.02], [-6.52, 4.61, 26.06], [-4.65, 3.42, 27.65], [-4.66, 0.72, 28.63], [-6.5, 3.42, 29.6], [-6.53, 0.73, 30.62], [-4.64, 4.9, 32.17], [-4.67, 1.87, 32.23], [-2.79, 5.16, 7.19], [-2.8, 2.14, 7.21], [-0.93, 0.96, 8.81], [-0.93, 3.65, 9.8], [-2.79, 0.96, 10.78], [-2.79, 3.65, 11.77], [-0.93, 2.45, 13.37], [-0.93, 4.82, 13.4], [-2.79, 1.01, 16.61], [-2.79, 3.38, 16.64], [-0.93, 2.18, 18.24], [-0.93, 4.88, 19.22], [-2.79, 2.18, 20.21], [-2.79, 4.88, 21.18], [-0.93, 3.68, 22.78], [-0.93, 0.67, 22.81], [-2.79, 2.24, 26.02], [-2.79, 4.61, 26.06], [-0.93, 3.42, 27.65], [-0.9, 0.73, 28.66], [-2.79, 3.4, 29.62], [-2.81, 0.71, 30.59], [-0.92, 4.82, 32.08], [-1.0, 1.78, 32.41], [-10.24, 5.16, 7.19], [-10.24, 2.14, 7.21], [-8.38, 0.96, 8.81], [-8.38, 3.65, 9.8], [-10.24, 0.96, 10.78], [-10.24, 3.65, 11.77], [-8.38, 2.45, 13.37], [-8.38, 4.82, 13.4], [-10.24, 1.01, 16.61], [-10.24, 3.38, 16.64], [-8.38, 2.18, 18.24], [-8.38, 4.88, 19.22], [-10.24, 2.18, 20.21], [-10.24, 4.88, 21.18], [-8.38, 3.68, 22.78], [-8.38, 0.67, 22.81], [-10.24, 2.24, 26.02], [-10.24, 4.61, 26.06], [-8.38, 3.42, 27.65], [-8.39, 0.74, 28.64], [-10.25, 3.41, 29.63], [-10.19, 0.73, 30.66], [-8.35, 4.85, 32.17], [-8.34, 2.14, 32.19], [-10.49, 2.09, 53.29], [-8.9, 0.54, 53.14], [-6.49, 3.64, 53.14], [-4.9, 4.78, 51.62], [-7.69, 2.09, 51.64], [-9.1, 3.42, 50.16], [-6.29, 0.76, 50.16], [-10.48, 2.09, 48.7], [-7.69, 4.77, 48.7], [-9.09, 0.74, 47.24], [-6.3, 3.43, 47.24], [-4.9, 4.77, 45.78], [-7.69, 2.09, 45.78], [-9.09, 3.43, 44.32], [-6.3, 0.74, 44.32], [-4.9, 2.09, 42.86], [-7.69, 4.77, 42.86], [-9.09, 0.74, 41.41], [-6.3, 3.43, 41.41], [-4.9, 4.78, 39.92], [-7.68, 2.07, 39.94], [-9.05, 3.44, 38.52], [-6.3, 0.75, 38.46], [-4.94, 2.09, 36.92], [-7.69, 4.77, 36.97], [-9.3, 0.57, 35.6], [-6.2, 3.57, 35.44], [-7.84, 2.12, 34.72], [-4.9, 2.09, 53.29], [-3.31, 0.54, 53.14], [-0.91, 3.64, 53.14], [-10.48, 4.78, 51.62], [-2.11, 2.09, 51.64], [-3.51, 3.42, 50.16], [-0.71, 0.76, 50.16], [-4.9, 2.09, 48.7], [-2.11, 4.77, 48.7], [-3.5, 0.74, 47.24], [-0.71, 3.43, 47.24], [-10.48, 4.77, 45.78], [-2.11, 2.09, 45.78], [-3.5, 3.43, 44.32], [-0.71, 0.74, 44.32], [-10.48, 2.09, 42.86], [-2.11, 4.77, 42.86], [-3.5, 0.74, 41.41], [-0.71, 3.43, 41.41], [-10.48, 4.77, 39.93], [-2.13, 2.1, 39.94], [-3.54, 3.4, 38.48], [-0.72, 0.76, 38.53], [-10.46, 2.1, 37.06], [-2.11, 4.77, 37.07], [-3.63, 0.54, 35.54], [-0.51, 3.65, 35.61], [-1.96, 2.0, 35.04]], "relaxed_positions_A": [[-6.51, 5.16, 7.19], [-6.52, 2.14, 7.21], [-4.66, 0.96, 8.81], [-4.65, 3.65, 9.8], [-6.52, 0.96, 10.78], [-6.52, 3.65, 11.77], [-4.65, 2.45, 13.37], [-4.65, 4.82, 13.4], [-6.52, 1.01, 16.61], [-6.52, 3.38, 16.64], [-4.65, 2.18, 18.24], [-4.65, 4.88, 19.22], [-6.52, 2.18, 20.21], [-6.52, 4.88, 21.18], [-4.65, 3.68, 22.78], [-4.65, 0.67, 22.81], [-6.52, 2.24, 26.02], [-6.52, 4.61, 26.06], [-4.65, 3.42, 27.65], [-4.65, 0.73, 28.62], [-6.51, 3.42, 29.62], [-6.5, 0.73, 30.59], [-4.65, 4.91, 32.18], [-4.65, 1.89, 32.23], [-2.79, 5.16, 7.19], [-2.8, 2.14, 7.21], [-0.93, 0.96, 8.81], [-0.93, 3.65, 9.8], [-2.79, 0.96, 10.78], [-2.79, 3.65, 11.77], [-0.93, 2.45, 13.37], [-0.93, 4.82, 13.4], [-2.79, 1.01, 16.61], [-2.79, 3.38, 16.64], [-0.93, 2.18, 18.24], [-0.93, 4.88, 19.22], [-2.79, 2.18, 20.21], [-2.79, 4.88, 21.18], [-0.93, 3.68, 22.78], [-0.93, 0.67, 22.81], [-2.79, 2.24, 26.02], [-2.79, 4.61, 26.06], [-0.93, 3.42, 27.65], [-0.93, 0.73, 28.64], [-2.79, 3.41, 29.62], [-2.8, 0.72, 30.6], [-0.94, 4.86, 32.13], [-0.95, 1.84, 32.32], [-10.24, 5.16, 7.19], [-10.24, 2.14, 7.21], [-8.38, 0.96, 8.81], [-8.38, 3.65, 9.8], [-10.24, 0.96, 10.78], [-10.24, 3.65, 11.77], [-8.38, 2.45, 13.37], [-8.38, 4.82, 13.4], [-10.24, 1.01, 16.61], [-10.24, 3.38, 16.64], [-8.38, 2.18, 18.24], [-8.38, 4.88, 19.22], [-10.24, 2.18, 20.21], [-10.24, 4.88, 21.18], [-8.38, 3.68, 22.78], [-8.38, 0.67, 22.81], [-10.24, 2.24, 26.02], [-10.24, 4.61, 26.06], [-8.38, 3.42, 27.65], [-8.38, 0.73, 28.64], [-10.24, 3.41, 29.63], [-10.25, 0.73, 30.6], [-8.38, 4.92, 32.18], [-8.35, 1.91, 32.25], [-10.48, 2.1, 53.35], [-8.89, 0.54, 53.2], [-6.49, 3.65, 53.2], [-4.89, 4.78, 51.68], [-7.69, 2.09, 51.7], [-9.09, 3.42, 50.22], [-6.29, 0.76, 50.21], [-10.48, 2.09, 48.76], [-7.69, 4.78, 48.76], [-9.08, 0.75, 47.3], [-6.29, 3.44, 47.3], [-4.9, 4.78, 45.84], [-7.69, 2.09, 45.84], [-9.08, 3.44, 44.38], [-6.29, 0.75, 44.38], [-4.9, 2.09, 42.92], [-7.69, 4.78, 42.92], [-9.08, 0.75, 41.46], [-6.29, 3.44, 41.46], [-4.9, 4.79, 39.99], [-7.67, 2.08, 40.01], [-9.05, 3.43, 38.57], [-6.29, 0.77, 38.52], [-4.91, 2.1, 37.02], [-7.68, 4.78, 37.08], [-9.31, 0.55, 35.63], [-6.13, 3.64, 35.51], [-7.77, 2.12, 35.14], [-4.9, 2.1, 53.35], [-3.31, 0.54, 53.2], [-0.9, 3.65, 53.2], [-10.48, 4.78, 51.68], [-2.1, 2.09, 51.7], [-3.51, 3.42, 50.22], [-0.7, 0.76, 50.21], [-4.9, 2.09, 48.76], [-2.1, 4.78, 48.76], [-3.5, 0.75, 47.3], [-0.71, 3.44, 47.3], [-10.48, 4.78, 45.84], [-2.1, 2.09, 45.84], [-3.5, 3.44, 44.38], [-0.71, 0.75, 44.38], [-10.48, 2.09, 42.92], [-2.1, 4.78, 42.92], [-3.5, 0.75, 41.46], [-0.71, 3.44, 41.46], [-10.48, 4.78, 40.0], [-2.12, 2.11, 40.02], [-3.51, 3.41, 38.54], [-0.72, 0.76, 38.58], [-10.48, 2.1, 37.13], [-2.1, 4.78, 37.12], [-3.65, 0.54, 35.57], [-0.5, 3.65, 35.64], [-2.02, 2.05, 35.23]], "largest_force_eV_per_A": 0.026}, "notes_on_the_results": {"warnings": ["ZnSe's bare levels, and so the dipole, are those of its partly filled plane, and may be far from a real surface's. So may the line-up, where the crystals hardly bond.", "In r²SCAN's narrower gaps the two crystals' bands overlap, so charge that passes between them may make the offsets too small.", "Alone, the slab of ZnSe has rearranged, moving an atom of Zn by 1.3 Å, much as in the joined cell. Its bare levels are that slab's, and the work is measured against it."]}, "run_times": ["structure search with the learned potential PET-MAD and D3 (128 atoms): 242 s on 16 vCPUs (AMD EPYC).", "r²SCAN+rVV10 potentials and edges of a bulk crystal in our DFT code, 2 runs (2 to 8 atoms): 5 to 6 s each on 16 vCPUs (AMD EPYC, Intel Xeon).", "HSE06 band edges of a bulk crystal in our DFT code, 2 runs (2 to 8 atoms): 6 to 15 s each on 16 vCPUs (AMD EPYC).", "r²SCAN+rVV10 relaxation of a slab in our DFT code, 5 runs (56 to 128 atoms): 49 to 948 s each on 16 vCPUs (AMD EPYC).", "r²SCAN+rVV10 single point of a slab in our DFT code, 5 runs (56 to 128 atoms): 33 to 243 s each on 16 vCPUs (AMD EPYC, Intel Xeon)."]}